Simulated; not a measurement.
{"series": "The 180° wall on (010), with the tetragonal pattern kept and the polar layers in register, moving so that each oxygen stays within its own tetrahedron of cations, in ZrO₂ with about 12% of its Zr replaced, in arrangement 1", "what_changes": "the guests", "about": "These values are gathered from the members' own records, and the series may have further members that aren't given here. A pair of members is compared in the methods that have both. The methods disagree on it if two put it in opposite orders, each by more than any stated margin, and it's otherwise too close to tell if one is within that margin. Signs are counted likewise. A percentage is null where the mean size is within the margin. Agreement between methods doesn't show that they're right.", "quantities": [{"quantity": "the wall's energy, in mJ/m²", "methods_and_checks": ["Plane-wave PAW DFT at 0 K in the DFT code. The structures are r²SCAN+rVV10's, and the other methods are single points on those, scaled to their own lattices. No directly measured wall energy was found to check these against."], "members": [{"member": "Ce", "note": "As those two cells relaxed, 2 of their 36 rows moved by over a third of a reversal, so the walls aren't all flat.", "r²SCAN+rVV10": 183.0, "r²SCAN": 177.0, "PBEsol": 167.0, "LDA": 154.0, "HSE06": 178.0}, {"member": "Ti", "note": "As those two cells relaxed, 1 of their 36 rows moved by over a third of a reversal, so the walls aren't all flat.", "r²SCAN+rVV10": 207.0, "r²SCAN": 176.0, "PBEsol": 213.0, "LDA": 249.0, "HSE06": 162.0}], "agreement": {"margin": 10.0, "all methods": {"on_each_member's_sign": {"agree": 2, "disagree": 0}, "on_each_pair's_order": {"agree": 0, "disagree": 1}}, "r²SCAN against r²SCAN+rVV10": {"on_each_member's_sign": {"agree": 2, "disagree": 0}, "on_each_pair's_order": {"agree": 0, "disagree": 0, "too_close_to_tell": 1}, "mean_difference": -18.5, "mean_absolute_difference_as_percent_of_the_mean_size": 9.5, "mean_absolute_difference_in_changes_between_members_as_percent_of_their_mean_size": 104.2}, "PBEsol against r²SCAN+rVV10": {"on_each_member's_sign": {"agree": 2, "disagree": 0}, "on_each_pair's_order": {"agree": 1, "disagree": 0}, "mean_difference": -5.0, "mean_absolute_difference_as_percent_of_the_mean_size": 5.6, "mean_absolute_difference_in_changes_between_members_as_percent_of_their_mean_size": 91.7}, "LDA against r²SCAN+rVV10": {"on_each_member's_sign": {"agree": 2, "disagree": 0}, "on_each_pair's_order": {"agree": 1, "disagree": 0}, "mean_difference": 6.5, "mean_absolute_difference_as_percent_of_the_mean_size": 18.2, "mean_absolute_difference_in_changes_between_members_as_percent_of_their_mean_size": 295.8}, "HSE06 against r²SCAN+rVV10": {"on_each_member's_sign": {"agree": 2, "disagree": 0}, "on_each_pair's_order": {"agree": 0, "disagree": 1}, "mean_difference": -25.0, "mean_absolute_difference_as_percent_of_the_mean_size": 12.8, "mean_absolute_difference_in_changes_between_members_as_percent_of_their_mean_size": 166.7}}}]}